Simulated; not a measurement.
{"series": "Local modes of W_In–O_i in bixbyite In₂O₃, by charge", "what_changes": "the charge", "about": "These values are gathered from the members' own records, and the series may have further members that aren't given here. A pair of members is compared in the methods that have both. The methods disagree on it if two put it in opposite orders, each by more than any stated margin, and it's otherwise too close to tell if one is within that margin. Signs are counted likewise. A percentage is null where the mean size is within the margin. Agreement between methods doesn't show that they're right.", "quantities": [{"quantity": "the harmonic wavenumber of the highest local vibrational mode of the defect's light atoms and their neighbours, in cm⁻¹", "methods_and_checks": ["Plane-wave PAW DFT in VASP, by finite displacements, in cells of 64 to 224 sites. Each method relaxes the defect itself, on one fixed lattice. A mode counts as local only outside the host's phonon bands, so a defect with none may still vibrate faster than one whose mode lies in a gap between them. Another method's value is for the mode that is highest in r²SCAN, though it may not be that method's own highest. It's r²SCAN's value times their ratio, which may be from a smaller cell or fewer k-points. A small v is a vacancy. For modes of heavier atoms, r²SCAN passed a check against 45 measured lines in semiconductors, with none in an oxide. It found no mode for one. Its harmonic values of the rest were 2.0% off on average and 9% at worst, and its changes between defects in one host were 8% off, with the right sign in 269 of the 270 that were over 3%. HSE06 was about 2% off, and PBEsol and RPBE 3 to 4% too low."], "members": [{"member": "+1", "note": "In r²SCAN it lies 36% above the host's phonon bands. The light atom with the largest share is O (56%), which is nearest to W at 1.83 Å and In at 2.19 Å.", "r²SCAN": 854.0, "HSE06": 870.0, "PBEsol": 828.0, "RPBE": 836.0}, {"member": "+3", "note": "In r²SCAN it lies 47% above the host's phonon bands. The light atom with the largest share is O (48%), which is nearest to O at 1.46 Å and W at 2.01 Å.", "r²SCAN": 920.0, "HSE06": 1013.0, "PBEsol": 911.0, "RPBE": 886.0}], "agreement": {"margin": 10.0, "all methods": {"on_each_member's_sign": {"agree": 2, "disagree": 0}, "on_each_pair's_order": {"agree": 1, "disagree": 0}}, "HSE06 against r²SCAN": {"on_each_member's_sign": {"agree": 2, "disagree": 0}, "on_each_pair's_order": {"agree": 1, "disagree": 0}, "mean_difference": 54.5, "mean_absolute_difference_as_percent_of_the_mean_size": 6.1, "mean_absolute_difference_in_changes_between_members_as_percent_of_their_mean_size": 116.7}, "PBEsol against r²SCAN": {"on_each_member's_sign": {"agree": 2, "disagree": 0}, "on_each_pair's_order": {"agree": 1, "disagree": 0}, "mean_difference": -17.5, "mean_absolute_difference_as_percent_of_the_mean_size": 2.0, "mean_absolute_difference_in_changes_between_members_as_percent_of_their_mean_size": 25.8}, "RPBE against r²SCAN": {"on_each_member's_sign": {"agree": 2, "disagree": 0}, "on_each_pair's_order": {"agree": 1, "disagree": 0}, "mean_difference": -26.0, "mean_absolute_difference_as_percent_of_the_mean_size": 2.9, "mean_absolute_difference_in_changes_between_members_as_percent_of_their_mean_size": 24.2}}}]}